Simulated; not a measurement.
{"material": "amorphous Si₅₅Y₃₈Al₇ oxide", "family": "silicate, aluminate and oxynitride glasses", "design": {"Al": 7, "Mg": 0, "Sr": 0, "La": 0, "Y": 38, "Sc": 0, "Ta": 0, "Ti": 0, "nitrogen": 0}, "nominal_atomic_percent": {"Si": 19.82, "Y": 13.69, "Al": 2.52, "O": 63.96}, "method": "One small cell of this glass, which a learned potential quenched from the melt. r²SCAN in the DFT code relaxed the atoms without spin, in a cell whose volume the potential had set, and HSE06 was run on the result. A gap lies between a cell's highest filled and lowest empty levels at Γ, so tail and defect states count. The formation energy is from the elements' crystals and O₂ and N₂ molecules, with no correction. The quench is many orders of magnitude faster than any real melt's, and the glass has no hydrogen or pores, so a deposited film may be denser or lighter. This composition may crystallise or unmix when it is really melted.", "check_against_measurements": "None of these values has been checked against measurements.", "atoms_in_the_cell": {"Al": 2, "O": 53, "Si": 16, "Y": 12}, "shows_crystalline_order": false, "formation_energy_ev_per_atom": -3.308, "r2scan_gap_ev": 4.864, "hse06_gap_ev": 5.975, "relaxation": {"converged": true, "steps": 7, "energy_change_ev": -0.097, "largest_force_left_ev_per_angstrom": 0.029}, "structure_from_the_learned_potential": {"cubic_cell_side_angstrom": 10.451, "positions_angstrom": {"Al": [[5.883, 7.125, 8.029], [5.636, 9.855, 6.404]], "O": [[8.197, 6.403, 10.397], [1.747, 8.919, 6.493], [7.87, 1.74, 9.169], [2.524, 2.152, 5.208], [3.64, 7.91, 3.823], [8.219, 3.284, 2.744], [3.323, 5.394, 2.879], [5.237, 5.827, 5.409], [7.516, 2.244, 6.745], [1.54, 5.658, 8.126], [3.475, 4.014, 7.425], [9.821, 7.916, 1.284], [6.907, 0.855, 2.554], [5.05, 2.588, 1.472], [6.602, 5.385, 8.339], [7.145, 4.232, 5.067], [1.196, 2.665, 8.901], [6.866, 4.242, 0.243], [3.77, 9.046, 10.217], [3.206, 4.79, 10.032], [6.528, 5.761, 2.877], [6.537, 10.361, 7.811], [7.691, 7.584, 7.577], [7.923, 8.902, 3.093], [1.779, 5.816, 5.482], [0.246, 2.573, 3.659], [7.972, 10.095, 0.587], [9.896, 6.455, 6.67], [1.813, 7.366, 1.948], [5.289, 2.198, 8.117], [7.819, 6.687, 4.957], [6.014, 7.83, 9.686], [4.124, 6.43, 8.046], [0.665, 9.482, 3.142], [0.282, 3.917, 6.401], [5.211, 8.249, 6.792], [10.395, 4.78, 2.29], [3.647, 1.011, 3.178], [10.224, 9.164, 8.441], [5.127, 2.52, 4.9], [9.055, 8.732, 5.576], [4.16, 0.273, 5.86], [1.278, 9.555, 0.572], [4.348, 7.028, 1.267], [9.015, 0.589, 4.454], [9.919, 2.525, 1.009], [2.174, 10.378, 8.699], [6.73, 10.119, 5.073], [2.49, 3.072, 1.911], [9.052, 4.325, 9.062], [5.77, 9.108, 1.547], [0.619, 0.793, 6.888], [3.141, 1.002, 0.479]], "Si": [[3.949, 1.449, 4.742], [5.014, 8.272, 0.4], [8.597, 7.318, 6.266], [7.154, 9.841, 1.949], [3.259, 7.003, 2.581], [0.746, 8.61, 1.807], [6.588, 5.653, 4.517], [3.615, 1.896, 1.769], [2.568, 10.092, 10.268], [3.122, 5.23, 8.46], [9.807, 3.226, 2.474], [7.71, 5.077, 9.551], [8.191, 9.654, 4.554], [0.72, 5.444, 6.687], [6.758, 1.482, 8.016], [0.984, 9.776, 7.613]], "Y": [[8.631, 6.302, 2.106], [9.683, 2.606, 7.859], [0.732, 0.563, 4.594], [2.737, 1.936, 7.59], [1.858, 4.097, 4.015], [7.527, 2.151, 0.832], [3.36, 7.461, 5.888], [1.154, 3.834, 0.178], [4.898, 4.761, 1.289], [5.647, 3.984, 6.741], [7.296, 2.107, 4.429], [8.567, 8.522, 9.615]]}}, "structure_relaxed_by_dft": {"cubic_cell_side_angstrom": 10.451, "positions_angstrom": {"Al": [[5.872, 7.125, 8.029], [5.645, 9.842, 6.401]], "O": [[8.207, 6.393, 10.418], [1.752, 8.916, 6.494], [7.825, 1.749, 9.172], [2.54, 2.154, 5.197], [3.619, 7.923, 3.79], [8.231, 3.243, 2.763], [3.303, 5.402, 2.867], [5.217, 5.82, 5.398], [7.461, 2.257, 6.763], [1.52, 5.623, 8.149], [3.454, 4.018, 7.399], [9.823, 7.938, 1.272], [6.899, 0.86, 2.572], [5.056, 2.573, 1.451], [6.609, 5.39, 8.35], [7.157, 4.239, 5.083], [1.195, 2.684, 8.92], [6.858, 4.235, 0.243], [3.769, 9.036, 10.234], [3.218, 4.77, 10.007], [6.535, 5.74, 2.891], [6.498, 10.362, 7.828], [7.698, 7.591, 7.577], [7.945, 8.925, 3.102], [1.783, 5.792, 5.506], [0.288, 2.545, 3.61], [7.955, 10.083, 0.595], [9.894, 6.438, 6.661], [1.821, 7.367, 1.895], [5.237, 2.191, 8.118], [7.792, 6.692, 4.964], [6.019, 7.829, 9.692], [4.111, 6.427, 8.041], [0.69, 9.453, 3.145], [0.255, 3.903, 6.412], [5.207, 8.237, 6.779], [10.38, 4.798, 2.371], [3.646, 1.02, 3.158], [10.23, 9.196, 8.451], [5.132, 2.527, 4.869], [9.08, 8.721, 5.575], [4.178, 0.268, 5.826], [1.278, 9.581, 0.577], [4.362, 7.013, 1.265], [9.04, 0.593, 4.484], [9.916, 2.609, 0.979], [2.201, 10.38, 8.694], [6.765, 10.13, 5.098], [2.508, 3.091, 1.874], [9.053, 4.32, 9.068], [5.766, 9.096, 1.579], [0.635, 0.801, 6.889], [3.159, 1.002, 0.468]], "Si": [[3.96, 1.447, 4.721], [5.019, 8.266, 0.419], [8.602, 7.313, 6.261], [7.148, 9.845, 1.968], [3.256, 7.003, 2.562], [0.757, 8.615, 1.791], [6.573, 5.643, 4.525], [3.616, 1.898, 1.751], [2.573, 10.097, 10.263], [3.116, 5.227, 8.441], [9.811, 3.231, 2.473], [7.709, 5.071, 9.562], [8.214, 9.654, 4.572], [0.712, 5.423, 6.696], [6.707, 1.482, 8.029], [0.997, 9.789, 7.61]], "Y": [[8.627, 6.324, 2.137], [9.656, 2.591, 7.875], [0.76, 0.542, 4.584], [2.757, 1.957, 7.598], [1.854, 4.1, 4.018], [7.523, 2.144, 0.84], [3.371, 7.455, 5.859], [1.148, 3.897, 0.151], [4.877, 4.739, 1.264], [5.662, 3.976, 6.741], [7.31, 2.112, 4.456], [8.575, 8.517, 9.619]]}}, "run_times": ["a learned potential's quench at 7 K/ps in LAMMPS, 4 melts to a run, 4 runs (397 to 402 atoms): 2,806 to 2,840 s each on 4 vCPUs (Intel Xeon).", "a learned potential's quench of 6 small cells in LAMMPS (78 atoms): 234 s on 4 vCPUs (AMD EPYC).", "r²SCAN relaxation, 6 runs (78 to 83 atoms): 35 to 62 s each on 16 vCPUs (Intel Xeon).", "r²SCAN single point, 6 runs (78 to 83 atoms): 8 to 22 s each on 16 vCPUs (Intel Xeon).", "HSE06 single point, 6 runs (78 to 83 atoms): 19 to 36 s each on 16 vCPUs (Intel Xeon)."]}